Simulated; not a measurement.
{"property": "nucleation of a metal on a surface: a small cluster, flat against heaped", "metal": "Pt", "atoms": 4, "substrate": "bare TiC(100)", "series": ["Pt clusters on bare TiC(100), by the number of atoms", "Clusters of 4 atoms on bare TiC(100), by the metal", "Clusters of 4 Pt atoms, by the substrate"], "slab": "The slab was cut from the bulk crystal, with 4 atomic layers. The lowest 2 are held at the bulk's places. Its cell has 104 atoms. ", "method": "Plane-wave PAW DFT, with a dipole correction, a 3×3 k-mesh and 0.15 eV of Gaussian smearing, from which the energies are extrapolated to none. r²SCAN+rVV10 (cutoff 570 eV) chose the structures. RPBE (420 eV) and PBEsol (420 eV) relaxed those again wherever they give a value, with no wider search. All are on r²SCAN+rVV10's lattice. In the DFT code each final energy had a search for lower electronic states with collinear spins, which doesn't try every magnetic order. There is no spin–orbit, zero-point or thermal term, and no vibrations were calculated. The free atom is in each method's lowest state, which needn't be the real atom's.", "search": "The learned potentials PET-MAD-S v1.6.0 and PET-OMat-S v1.0.0 (with D3) and a third one relaxed 450 random, grown and altered starts, and any that split or came within 4.3 Å of its periodic image was dropped. r²SCAN+rVV10 at 450 eV on a 2×2 k-mesh shifted off Γ began to relax 19 of their low structures, and went on with 4, of which 2 had the full settings. A potential also chose some of the relaxations' steps, but every structure here ends on DFT's own forces (at most 0.06 eV/Å, or 0.08 in the other relaxed methods).", "definitions": "A cluster is heaped if an atom sits on top of others, or stands over 1.2 Å above one and clearly further from the slab, so an upright one counts. Any other is called flat, and can be tilted, puckered or even three-dimensional. Either may be a saddle. One under which a bond of the slab has parted counts apart, as reacted. Reactions, alloying and defects weren't searched for. But for their difference, the energies are of the lower of flat and heaped, and a positive binding is a gain.", "known_errors": "This method missed our own marks against measurements. In r²SCAN+rVV10, dimers' binding on metals had a median error of 47% (0.09 eV; always guessing the measured median gives 34%), too strong in 6 of 14, with the right sign in 10 of 11 changes over 0.1 eV. Lone atoms' binding, nearly all on metals, had a median error of 26% (0.53 eV; always guessing the measured median gives 15%), too strong in 21 of 26, with the right sign in 48 of 62 changes over 0.1 eV. Whether the flat cluster of six is the lower gave the observed wetting in 50 of 59 pairs, and wrongly said 'wets' in 9 and 'does not wet' in 0, while guessing that metals alone are wetted gets 50. No nitride, silica or passivated face was among these. A search of twice the effort from another seed, on 25 random pairs of this sort, ended over 0.1 eV lower for 8 of 129 structures and as much higher for 1 (by at most 1.2 eV, or 11% of that one's binding against free atoms). It found 6 forms that the first hadn't, and missed 3. With a denser mesh (and a metal one layer thicker) or a wider sheet, the binding per atom of 12 clusters of four against free atoms moved by at most 0.09 eV (2%). Heaped less flat moved by at most 0.11 eV (10% of its mean size), but for one case whose new search missed the lowest heap, by 2.0 eV.", "doubts": ["Some of these results are doubtful; see the notes after them."], "energies_eV": {"heaped less flat, for the whole cluster (positive if flat is lower)": {"r²SCAN+rVV10": 0.28, "RPBE": 0.08, "PBEsol": 0.23}, "binding per atom, against lone adatoms": {"r²SCAN+rVV10": 0.52, "RPBE": 0.41, "PBEsol": 0.57}, "binding of the last atom, against a lone adatom": {"r²SCAN+rVV10": 0.69, "RPBE": 0.54, "PBEsol": 0.73}, "energy per atom over the bulk metal": {"r²SCAN+rVV10": 0.74, "RPBE": 0.48, "PBEsol": 0.7}, "binding per atom, against free atoms": {"r²SCAN+rVV10": 5.37, "RPBE": 4.35, "PBEsol": 5.71}, "binding against two clusters, of 2 and 2 atoms": {"r²SCAN+rVV10": 0.97, "RPBE": 0.79, "PBEsol": 1.0}}, "agreement_on_the_sign": {"heaped less flat, for the whole cluster (positive if flat is lower)": "all 3 methods agree", "binding per atom, against lone adatoms": "all 3 methods agree"}, "structures_in_r²SCAN+rVV10": {"surface_cell_ang": [[11.02, 0.0], [0.0, 11.02]], "flat": {"shape": "a line", "raised_atoms": 0, "distances_between_neighbours_ang": [2.66, 2.67, 2.67], "each_atom's_nearest_in_the_slab_ang": ["C 1.94", "C 1.94", "C 1.97", "C 1.96"], "heights_over_the_clean_slab's_highest_atom_but_H_ang": [1.86, 1.86, 1.84, 1.84], "largest_move_of_a_slab_atom_but_H_ang": 0.08, "bader_charge_e": -1.31, "atoms'_Hirshfeld_moments_muB": [0.0, 0.0, 0.0, 0.0], "moment_of_the_cell_muB": 0.0, "work_function_eV": 4.12, "binding_within_the_cluster_lifted_off_and_frozen_eV": 7.09, "binding_of_that_frozen_cluster_to_the_slab_eV": 14.4, "distance_to_its_periodic_image_ang": 6.2, "atoms_from_its_middle_ang": ["Pt 0.73 1.11 0.01", "Pt -0.73 -1.11 0.01", "Pt -2.21 -3.33 -0.01", "Pt 2.21 3.33 -0.01"], "nearest_slab_atoms_ang": ["C 0.84 1.26 -1.92", "C -0.84 -1.26 -1.92", "C 2.57 3.85 -1.87", "C -2.58 -3.85 -1.87", "Ti -0.37 -3.43 -1.93", "Ti 0.37 3.43 -1.93", "Ti -3.04 -1.66 -1.93", "Ti 3.03 1.66 -1.93", "Ti 1.34 -0.89 -1.94", "Ti -1.34 0.89 -1.94", "Ti 2.14 5.96 -1.96", "Ti -2.14 -5.96 -1.96", "Ti 4.70 4.24 -1.95", "Ti -4.70 -4.25 -1.95"]}, "heaped": {"shape": "three-dimensional", "raised_atoms": 1, "distances_between_neighbours_ang": [2.56, 2.58, 2.58, 2.78, 2.78], "each_atom's_nearest_in_the_slab_ang": ["C 1.95", "Ti 3.72", "C 1.93", "C 1.95"], "heights_over_the_clean_slab's_highest_atom_but_H_ang": [1.83, 3.62, 1.79, 1.83], "largest_move_of_a_slab_atom_but_H_ang": 0.14, "bader_charge_e": -1.24, "atoms'_Hirshfeld_moments_muB": [0.0, 0.0, 0.0, 0.0], "moment_of_the_cell_muB": 0.0, "work_function_eV": 4.89, "binding_within_the_cluster_lifted_off_and_frozen_eV": 10.19, "binding_of_that_frozen_cluster_to_the_slab_eV": 11.01, "distance_to_its_periodic_image_ang": 7.5, "atoms_from_its_middle_ang": ["Pt 0.23 1.91 -0.44", "Pt 0.30 0.06 1.35", "Pt -1.46 -0.29 -0.48", "Pt 0.94 -1.68 -0.44"], "nearest_slab_atoms_ang": ["C -1.65 -0.33 -2.39", "C 0.99 -2.05 -2.36", "C 0.11 2.28 -2.36", "Ti 0.58 0.12 -2.36", "Ti -1.20 -2.49 -2.32", "Ti -2.07 1.84 -2.33", "Ti 2.27 2.68 -2.34", "Ti 3.12 -1.59 -2.34", "Ti -3.74 -0.75 -2.35", "Ti 1.40 -4.15 -2.34", "Ti -0.32 4.37 -2.34", "C 2.69 0.54 -2.32"]}}, "lone_adatom": {"binding_against_the_free_atom_eV": {"r²SCAN+rVV10": 4.85, "RPBE": 3.93, "PBEsol": 5.13}, "in_r²SCAN+rVV10": {"each_atom's_nearest_in_the_slab_ang": ["C 1.91"], "heights_over_the_clean_slab's_highest_atom_but_H_ang": [1.81], "largest_move_of_a_slab_atom_but_H_ang": 0.09, "bader_charge_e": -0.41, "atoms'_Hirshfeld_moments_muB": [0.0], "moment_of_the_cell_muB": 0.0, "work_function_eV": 4.26}}, "free_atom's_unpaired_electrons": {"r²SCAN+rVV10": 2.0, "RPBE": 2.0, "PBEsol": 2.0}, "bulk_metal_cohesive_energy_eV": {"r²SCAN+rVV10": 6.11, "RPBE": 4.83, "PBEsol": 6.41}, "clean_slab_in_r²SCAN+rVV10": {"work_function_eV": 4.5}, "other_runs": "Those of the lone adatom, the clean slab and the other references are in this pair's record of two atoms, and each smaller cluster's in its own.", "notes_on_the_results": {"doubts": ["The program questioned the state or energy of the free atom in PBEsol (fractionally_occupied_shell)."]}, "run_times": ["relaxations with a learned potential, and not DFT, 5 runs (108 atoms): 1 to 19 s each on one shared H100.", "search for a cluster's structures on the learned potential PET-MAD-S v1.6.0 (108 atoms): 311 s on 8 vCPUs (Intel Xeon).", "search for a cluster's structures on the learned potential PET-OMat-S v1.0.0 (108 atoms): 384 s on 8 vCPUs (AMD EPYC).", "r²SCAN+rVV10 points of a first look at a cluster, in the DFT code, 10 runs (108 atoms): 84 to 335 s each on 8 vCPUs (AMD EPYC, AMD EPYC 9755, Intel Xeon).", "r²SCAN+rVV10 points of a first look at a cluster (first steps chosen on PET-OMat-S v1.0.0, corrected to them), in the DFT code, 6 runs (108 atoms): 86 to 282 s each on 8 vCPUs (AMD EPYC, AMD EPYC 9755, Intel Xeon).", "r²SCAN+rVV10 points of a first look at a cluster (first steps chosen on PET-MAD-S v1.6.0, corrected to them), in the DFT code, 3 runs (108 atoms): 125 to 339 s each on 8 vCPUs (AMD EPYC, Intel Xeon).", "r²SCAN+rVV10 points that relax a cluster (first steps chosen on PET-OMat-S v1.0.0, corrected to them), in the DFT code (108 atoms): 400 s on 8 vCPUs (Intel Xeon).", "r²SCAN+rVV10 points that relax a cluster, with the search for lower states (first steps chosen on PET-OMat-S v1.0.0, corrected to them), in the DFT code, 2 runs (108 atoms): 377 to 1,108 s each on 32 vCPUs (AMD EPYC, Intel Xeon).", "RPBE points that relax a cluster, with the search for lower states (first steps chosen on PET-OMat-S v1.0.0, corrected to them), in the DFT code, 2 runs (108 atoms): 271 to 314 s each on 32 vCPUs (AMD EPYC, Intel Xeon).", "PBEsol points that relax a cluster, with the search for lower states (first steps chosen on PET-OMat-S v1.0.0, corrected to them), in the DFT code, 2 runs (108 atoms): 224 to 359 s each on 32 vCPUs (AMD EPYC).", "r²SCAN+rVV10 single points of a cluster lifted off its slab, with the search for lower states, in the DFT code, 2 runs (4 atoms): 333 to 1,818 s each on 8 vCPUs (AMD EPYC 9755)."]}